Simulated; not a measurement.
{"material": "amorphous Si₄₂Y₃₁La₂₇ oxide", "family": "silicate, aluminate and oxynitride glasses", "design": {"Al": 0, "Mg": 0, "Sr": 0, "La": 27, "Y": 31, "Sc": 0, "Ta": 0, "Ti": 0, "nitrogen": 0}, "nominal_atomic_percent": {"Si": 15.5, "Y": 11.44, "La": 9.96, "O": 63.1}, "method": "One small cell of this glass, which a learned potential quenched from the melt. r²SCAN in the DFT code relaxed the atoms without spin, in a cell whose volume the potential had set, and HSE06 was run on the result. A gap lies between a cell's highest filled and lowest empty levels at Γ, so tail and defect states count. The formation energy is from the elements' crystals and O₂ and N₂ molecules, with no correction. The quench is many orders of magnitude faster than any real melt's, and the glass has no hydrogen or pores, so a deposited film may be denser or lighter. This composition may crystallise or unmix when it is really melted.", "check_against_measurements": "None of these values has been checked against measurements.", "atoms_in_the_cell": {"La": 8, "O": 51, "Si": 12, "Y": 10}, "shows_crystalline_order": false, "formation_energy_ev_per_atom": -3.454, "r2scan_gap_ev": 4.287, "hse06_gap_ev": 5.419, "relaxation": {"converged": true, "steps": 5, "energy_change_ev": -0.115, "largest_force_left_ev_per_angstrom": 0.06}, "structure_from_the_learned_potential": {"cubic_cell_side_angstrom": 10.503, "positions_angstrom": {"La": [[0.07, 2.089, 8.091], [3.824, 7.93, 0.897], [10.079, 9.614, 5.879], [5.591, 6.568, 5.095], [3.404, 1.526, 6.305], [9.652, 1.311, 1.374], [9.752, 5.896, 6.697], [7.284, 2.525, 4.222]], "O": [[7.323, 0.69, 2.311], [1.968, 0.518, 7.848], [7.072, 6.868, 3.092], [10.131, 5.424, 9.39], [7.944, 0.222, 10.362], [9.084, 7.437, 4.576], [1.332, 0.346, 2.046], [1.669, 5.691, 7.11], [6.771, 6.252, 7.341], [1.908, 5.046, 1.752], [4.081, 3.284, 1.696], [9.68, 2.275, 3.607], [4.795, 7.844, 7.111], [7.079, 8.884, 8.064], [6.493, 8.928, 1.336], [4.658, 4.887, 3.722], [6.378, 2.507, 6.508], [4.888, 0.731, 8.197], [5.016, 5.616, 1.172], [1.239, 9.011, 4.033], [8.71, 3.866, 7.88], [0.672, 1.64, 5.76], [2.487, 6.489, 10.066], [9.287, 5.775, 2.34], [7.495, 4.791, 9.944], [5.637, 7.29, 9.629], [5.362, 0.702, 0.41], [6.639, 3.732, 2.414], [0.466, 4.245, 4.967], [4.778, 1.076, 4.141], [3.417, 9.724, 5.16], [7.917, 10.481, 5.144], [9.776, 8.026, 7.478], [1.415, 8.191, 1.568], [2.203, 3.361, 8.384], [9.01, 7.618, 0.192], [0.473, 0.161, 9.874], [3.149, 7.087, 4.461], [4.95, 2.995, 9.518], [1.932, 2.566, 3.653], [3.919, 9.709, 2.566], [4.055, 5.179, 8.077], [2.786, 9.13, 9.567], [9.567, 2.974, 10.202], [3.242, 3.847, 5.936], [3.033, 1.178, 10.2], [7.995, 5.056, 4.787], [5.733, 8.907, 4.408], [9.067, 0.409, 7.666], [9.715, 9.572, 2.54], [1.695, 8.317, 6.418]], "Si": [[5.185, 4.373, 2.257], [4.617, 1.425, 9.632], [0.82, 9.367, 2.474], [6.092, 7.581, 8.092], [2.42, 8.405, 5.007], [8.972, 4.31, 9.473], [6.748, 10.491, 0.931], [4.596, 9.955, 4.013], [8.479, 6.162, 3.68], [0.501, 2.675, 4.49], [2.041, 0.043, 9.401], [2.741, 4.499, 7.341]], "Y": [[6.275, 4.139, 8.061], [2.395, 4.858, 3.859], [3.24, 1.38, 2.246], [7.721, 9.113, 3.386], [2.846, 7.381, 8.085], [7.187, 6.621, 0.77], [9.099, 9.15, 9.221], [3.269, 4.48, 10.407], [6.965, 0.39, 7.088], [0.368, 6.362, 0.801]]}}, "structure_relaxed_by_dft": {"cubic_cell_side_angstrom": 10.503, "positions_angstrom": {"La": [[0.052, 2.088, 8.117], [3.819, 7.935, 0.893], [10.078, 9.636, 5.891], [5.588, 6.583, 5.072], [3.349, 1.537, 6.283], [9.636, 1.331, 1.386], [9.756, 5.917, 6.733], [7.315, 2.581, 4.242]], "O": [[7.317, 0.686, 2.32], [1.937, 0.49, 7.845], [7.104, 6.883, 3.1], [10.158, 5.4, 9.376], [7.939, 0.246, 10.374], [9.072, 7.445, 4.647], [1.337, 0.343, 2.02], [1.682, 5.691, 7.113], [6.785, 6.265, 7.326], [1.866, 4.96, 1.712], [4.083, 3.282, 1.711], [9.699, 2.254, 3.619], [4.794, 7.845, 7.098], [7.077, 8.875, 8.072], [6.494, 8.939, 1.327], [4.671, 4.847, 3.741], [6.404, 2.541, 6.513], [4.863, 0.73, 8.193], [4.982, 5.628, 1.201], [1.233, 9.022, 4.016], [8.709, 3.857, 7.889], [0.67, 1.632, 5.779], [2.501, 6.485, 10.078], [9.365, 5.824, 2.407], [7.522, 4.807, 9.956], [5.62, 7.277, 9.611], [5.353, 0.693, 0.41], [6.658, 3.769, 2.388], [0.474, 4.227, 4.95], [4.791, 1.067, 4.153], [3.419, 9.705, 5.154], [7.915, 0.021, 5.15], [9.813, 8.049, 7.519], [1.414, 8.173, 1.565], [2.202, 3.365, 8.371], [8.983, 7.577, 0.16], [0.467, 0.184, 9.886], [3.131, 7.078, 4.405], [4.952, 2.991, 9.529], [1.963, 2.519, 3.696], [3.908, 9.724, 2.564], [4.065, 5.184, 8.062], [2.771, 9.132, 9.57], [9.579, 2.983, 10.221], [3.22, 3.829, 5.939], [3.018, 1.195, 10.19], [7.998, 5.052, 4.784], [5.737, 8.909, 4.372], [9.049, 0.403, 7.66], [9.718, 9.563, 2.492], [1.697, 8.29, 6.391]], "Si": [[5.187, 4.368, 2.257], [4.614, 1.42, 9.627], [0.822, 9.367, 2.455], [6.086, 7.583, 8.083], [2.41, 8.4, 4.98], [8.984, 4.307, 9.471], [6.748, 10.502, 0.933], [4.587, 9.956, 4.014], [8.5, 6.181, 3.711], [0.512, 2.657, 4.504], [2.029, 0.043, 9.401], [2.751, 4.499, 7.339]], "Y": [[6.276, 4.154, 8.083], [2.386, 4.821, 3.814], [3.246, 1.365, 2.243], [7.731, 9.142, 3.378], [2.855, 7.371, 8.073], [7.183, 6.623, 0.767], [9.081, 9.152, 9.234], [3.25, 4.47, 10.41], [6.956, 0.401, 7.085], [0.357, 6.351, 0.799]]}}, "run_times": ["a learned potential's quench at 7 K/ps in LAMMPS, 4 melts to a run, 4 runs (401 atoms): 2,683 to 4,030 s each on 4 vCPUs (AMD EPYC, Intel Xeon).", "a learned potential's quench of 6 small cells in LAMMPS (81 atoms): 224 s on 4 vCPUs (AMD EPYC).", "r²SCAN relaxation, 6 runs (79 to 81 atoms): 21 to 36 s each on 16 vCPUs (AMD EPYC).", "r²SCAN single point, 6 runs (79 to 81 atoms): 5 to 12 s each on 16 vCPUs (AMD EPYC, Intel Xeon).", "HSE06 single point, 6 runs (79 to 81 atoms): 11 to 24 s each on 16 vCPUs (AMD EPYC, Intel Xeon)."]}